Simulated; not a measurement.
{"film": "amorphous In–Ga–Zn oxide (In:Ga:Zn = 1:2:1)", "defect": "an oxygen vacancy", "series": "Oxygen vacancies in amorphous In–Ga–Zn oxide (In:Ga:Zn = 1:2:1), from site to site", "method": "Plane-wave PAW DFT in our DFT code, at the one k-point (¼, ¼, ¼) and at the film's own fixed lattice. r²SCAN found the structures, with the middle of a smooth cutoff at 330 eV in the searches and then at 540 eV. HSE06, DD-PBE0 and HISS are single points at those structures, at 510 eV. DD-PBE0 has 1/ε∞ = 0.287 of exact exchange, by the film's calculated ε∞, and HISS is a double range-separated hybrid. An even number of electrons was relaxed without spin, and then tested for a lower magnetic state in r²SCAN, but in the hybrids only at saddles with a narrow gap. \"HSE06, relaxed\" is no single point, but has each structure converged again in HSE06. At each charge DFT relaxed starting structures about the site, and for a full shell that stayed there a learned potential proposed more. The lowest form at the site was taken, which needn't be the lowest in the cell. Where hops were searched, it then settled, step by step, into any lower minimum that it reaches with its electrons kept, either over less than 0.2 eV or, if that minimum is no hop away, by a way no higher than its lowest hop. Values are for the settled form unless they say otherwise. A vacancy lies at that O site of the perfect film which is left over when all O are matched to those by the least movement, so it can move while trapped electrons stay on some of the same metals. An ionised one often settles at another site, and its main level then includes that move. Annealing, which wasn't done, would let an ionised one find lower sites and the glass close up further about it, and so raise its levels. A hop moves an O or H by over 1.5 Å to another site, or changes what an H is bonded to. It keeps any trapped electrons at every minimum and saddle on its way, and in r²SCAN has a barrier back of at least 0.15 eV. Its barrier is r²SCAN's highest saddle over the start, with no zero-point energy or correction for images. Where it has several, those within 0.1 eV of that one were tested too, and some lower ones, as where its prefactor is large. Its rate adds the waiting time over any of them that lengthens the wait by a quarter or more in some method. An untested one may still be the slowest. A rate is along that one way, and counts no time in any minimum but the start. A hop's end may fall further. A single hop may be undone, so these aren't the activation energies of diffusion. Climbing-image nudged elastic bands (NEBs) ran towards the likeliest neighbouring minima. A saddle was sought at each hump, and any that converged was relaxed down both sides, until saddles, or NEBs with no hump, joined the two ends, or a few rounds had run. The lowest hops found are given, with each sort of end in turn. Rates are from harmonic transition-state theory with quantum modes and no thermal expansion, times Skodje and Truhlar's tunnelling factor for a parabolic barrier. A prefactor is one saddle's rate divided by exp(−barrier/kT), so it includes the zero-point energy, which the barrier leaves out. Every method's rate has r²SCAN's prefactor, in which any other mode within 15 cm⁻¹ of zero counts as 15. The modes are the whole cell's, at the lower cutoff. Structures and charges are r²SCAN's. In, Ga and Zn count as bonded to O within 2.65, 2.35 and 2.5 Å, and to H within 2.45, 2.2 and 2.25. A bond to O is broken or made if it passes that by 0.15 Å on both sides. Coordinates are in Å from the O, the vacant site, the H or the middle of two H.", "film's_making": "The film is modelled by 8 cubic, periodic and stoichiometric cells of 171 atoms, with no surface and no hydrogen of their own. A learned potential cooled each from a melt, at 10 K/ps from 1,900 to 700 K, at no pressure. r²SCAN relaxed the cells to zero pressure, though a cube keeps a shear stress of about 1 GPa, and aged them: it put a vacancy (neutral, and +2) or a proton at each O, or a hydride beside each metal atom, relaxed, undid that and relaxed again, and kept any form that was over 0.04 eV lower with no O–O or metal–metal bond. A wider search can still find lower ones. A sputtered or ALD film isn't made so, and its structure may differ.", "known_errors": "At 34 sites r²SCAN's search was repeated with twice the effort and another seed. Of their 50 lowest barriers, 37 stayed within 0.05 eV. The rest moved by a median of 24%, and three several-fold, mostly as the defect began in another form. At the full cutoff and with opposite finite differences, 12 hops' r²SCAN prefactors moved by 0.08 of a decade (root mean square; 20%), but the harmonic approximation itself wasn't tested. Converged again in cells eight times as large, in r²SCAN at the lower cutoff, 61 barriers moved by 0.10 eV (root mean square; 12% of their mean), and most where the defect rearranges the film widely. Nine more had saddles whose filled level lay over r²SCAN's conduction edge or within 0.3 eV of it, and at least four of those ionised. Even with their electrons kept at the defect, the nine fell by 25% on average (17% in HSE06 at those structures), and two by over 75%. At the same structures, 31 r²SCAN barriers differed in VASP by 0.05 eV (root mean square; 6%). Against the RPA at the same structures, 36 barriers of defects with H were on average 12% lower in r²SCAN, and 7 to 8% in HSE06 and DD-PBE0, while HISS's scattered by 12%. For 24 of bare vacancies, the root mean square difference was 5% in HSE06 and DD-PBE0, 10% in r²SCAN and 14% in HISS. ", "lab_check": "We found no measured barrier or rate that is known to be this defect's, so these values are unchecked. Models of films' anneals and transistors' drift that were built on like calculations have missed their tests against measurements.", "cell": {"atoms": "In18 Ga36 Zn18 O99", "side_Å": 12.88, "film's_density_g/cm³": 5.66}, "site": "cell 2, site 80 (InGa2), an O that was chosen at random, apart from its cell's others", "charges": [{"charge": "+2", "start": {"vacant_O_site_in_the_perfect_film": {"its_metals_(and_how_many_O_each_has)": "Ga at 1.85 Å (4 O), Ga at 1.89 Å (5 O), In at 2.06 Å (5 O)", "Bader_charge_e": -1.3, "electron's_potential_energy_over_the_mean_at_O_eV": -0.25}}, "search": "14 relaxations at neighbouring places, 36 NEBs and 38 saddles", "hops": [{"hop": "the vacancy moves", "saddles_on_the_way": 4, "film's_change": {"furthest_move": "O by 1.71 Å", "move_over_0.5_Å": "16 O, 3 Zn, 1 In and 2 Ga", "bonds_broken": "4 In–O, 3 Ga–O and 3 Zn–O", "bonds_made": "4 In–O, 5 Ga–O and 3 Zn–O"}, "saddle": {"its_unstable_mode_moves_most": "O", "moving_O's_metals": "Ga at 1.86 Å (4 O), Ga at 1.92 Å (5 O), In at 2.41 Å (6 O)", "atoms_within_3.5_Å_of_the_moving_O_xyz": "O 0.00 0.00 0.00; Ga 0.57 1.75 0.28; Ga -1.42 -0.95 0.87; In 1.96 -0.80 1.16; Ga -0.82 -0.68 -2.21; O -1.71 -1.78 -0.92; O 2.29 1.36 0.78; O -1.81 0.07 2.39; O -0.56 2.64 1.41; O 0.31 0.54 -3.02; O 1.57 -2.75 0.31; O -0.90 -2.57 1.70; O 0.54 3.02 -1.08; O -3.35 -0.24 0.24", "imaginary_wavenumber_cm⁻¹": 75}, "end": {"metals_about_the_emptied_site": "In2Ga2"}, "end_over_the_start_eV": {"r²SCAN": -0.47, "HSE06": -0.4, "DD-PBE0": -0.37, "HISS": -0.29, "HSE06, relaxed": -0.38}, "barrier_eV": {"r²SCAN": 0.36, "HSE06": 0.56, "DD-PBE0": 0.65, "HISS": 0.94, "HSE06, relaxed": 0.56}, "barrier's_range_across_methods": {"eV": 0.58, "percent_of_their_mean": 95}, "zero-point_change_eV": -0.13, "other_saddles_that_slow_it": [{"over_r²SCAN's_highest_eV": {"r²SCAN": -0.06, "HSE06": -0.11, "DD-PBE0": -0.12, "HISS": -0.14}, "imaginary_wavenumber_cm⁻¹": 69, "zero-point_change_eV": -0.11, "prefactor_THz": {"100 °C": 500.0, "250 °C": 320.0, "400 °C": 260.0}}, {"over_r²SCAN's_highest_eV": {"r²SCAN": -0.09, "HSE06": -0.3, "DD-PBE0": -0.38, "HISS": -0.64}, "imaginary_wavenumber_cm⁻¹": 91, "zero-point_change_eV": -0.02, "prefactor_THz": {"100 °C": 3.3, "250 °C": 3.1, "400 °C": 3.1}}, {"over_r²SCAN's_highest_eV": {"r²SCAN": -0.09, "HSE06": -0.13, "DD-PBE0": -0.14, "HISS": -0.16}, "imaginary_wavenumber_cm⁻¹": 46, "zero-point_change_eV": -0.11, "prefactor_THz": {"100 °C": 430.0, "250 °C": 270.0, "400 °C": 220.0}}], "rates": {"100 °C": {"prefactor_THz": 900.0, "log10_of_the_rate_per_second": {"r²SCAN": 8.8, "HSE06": 7.4, "DD-PBE0": 6.1, "HISS": 2.3, "HSE06, relaxed": 7.3}, "range_in_decades": 6.6}, "250 °C": {"prefactor_THz": 540.0, "log10_of_the_rate_per_second": {"r²SCAN": 9.9, "HSE06": 9.2, "DD-PBE0": 8.3, "HISS": 5.6, "HSE06, relaxed": 9.1}, "range_in_decades": 4.2}, "400 °C": {"prefactor_THz": 430.0, "log10_of_the_rate_per_second": {"r²SCAN": 10.4, "HSE06": 10.1, "DD-PBE0": 9.5, "HISS": 7.5, "HSE06, relaxed": 10.1}, "range_in_decades": 2.9}}, "notes": ["Its rates count the other saddles given too, while the barrier and the prefactor beside them are those of r²SCAN's highest alone. A height over it is from single points at both saddles, as the search left them, with spin tested only at a narrow gap. Relaxed HSE06 takes HSE06's."]}, {"hop": "the vacancy moves", "saddles_on_the_way": 4, "film's_change": {"furthest_move": "O by 3.17 Å", "move_over_0.5_Å": "9 O, 2 Ga and 1 Zn", "bonds_broken": "4 In–O, 3 Ga–O and 1 Zn–O", "bonds_made": "3 In–O, 2 Ga–O and 1 Zn–O"}, "saddle": {"its_unstable_mode_moves_most": "O", "moving_O's_metals": "Ga at 1.85 Å (4 O), Ga at 2.02 Å (5 O), In at 2.61 Å (5 O)", "atoms_within_3.5_Å_of_the_moving_O_xyz": "O 0.00 0.00 0.00; Ga -1.15 0.11 1.45; Ga -0.72 0.91 -1.65; O -0.64 2.43 -0.42; In 2.18 0.22 1.41; O -0.62 -1.49 2.28; O 2.05 -1.80 0.95; Ga 0.43 -2.63 1.21; O -1.17 -0.53 -2.65; O -2.93 0.39 0.87; In -1.17 -2.36 -1.84; Ga 0.65 3.09 0.68; O -1.25 1.36 2.79; Zn 2.20 0.84 -2.41; O 2.50 -0.98 -2.12; O 0.53 1.82 -2.85; O 2.15 2.33 1.37", "imaginary_wavenumber_cm⁻¹": 88}, "end": {"metals_about_the_emptied_site": "In2Ga2"}, "end_over_the_start_eV": {"r²SCAN": -0.81, "HSE06": -0.78, "DD-PBE0": -0.78, "HISS": -0.76, "HSE06, relaxed": -0.79}, "barrier_eV": {"r²SCAN": 1.28, "HSE06": 1.31, "DD-PBE0": 1.31, "HISS": 1.27, "HSE06, relaxed": 1.32}, "barrier's_range_across_methods": {"eV": 0.04, "percent_of_their_mean": 3}, "zero-point_change_eV": 0.01, "rates": {"100 °C": {"prefactor_THz": 13.0, "log10_of_the_rate_per_second": {"r²SCAN": -4.1, "HSE06": -4.6, "DD-PBE0": -4.6, "HISS": -4.1, "HSE06, relaxed": -4.6}, "range_in_decades": 0.6}, "250 °C": {"prefactor_THz": 16.0, "log10_of_the_rate_per_second": {"r²SCAN": 0.9, "HSE06": 0.6, "DD-PBE0": 0.6, "HISS": 0.9, "HSE06, relaxed": 0.5}, "range_in_decades": 0.4}, "400 °C": {"prefactor_THz": 18.0, "log10_of_the_rate_per_second": {"r²SCAN": 3.7, "HSE06": 3.4, "DD-PBE0": 3.4, "HISS": 3.7, "HSE06, relaxed": 3.4}, "range_in_decades": 0.3}}}, {"hop": "the vacancy moves", "saddles_on_the_way": 4, "film's_change": {"furthest_move": "O by 1.78 Å", "move_over_0.5_Å": "14 O, 2 Zn and 3 Ga", "bonds_broken": "3 In–O, 4 Ga–O and 3 Zn–O", "bonds_made": "4 In–O, 5 Ga–O and 3 Zn–O"}, "saddle": {"its_unstable_mode_moves_most": "O", "moving_O's_metals": "Ga at 1.78 Å (4 O), In at 2.08 Å (6 O)", "atoms_within_3.5_Å_of_the_moving_O_xyz": "O 0.00 0.00 0.00; Ga -0.83 1.39 -0.75; In 0.80 -1.87 0.44; Ga -2.32 -1.12 -0.21; O -2.20 0.40 -1.56; O 0.70 0.15 2.67; In 1.74 1.78 1.54; O 2.31 -1.52 -1.06; O -1.72 2.42 0.47; O -1.45 -2.58 0.58; Ga 2.70 0.17 -1.47; O 2.80 1.59 -0.30; O 1.54 0.53 -2.83; O -0.42 2.72 -1.95; O 2.61 -1.57 1.53; O -3.21 -0.28 1.16", "imaginary_wavenumber_cm⁻¹": 193}, "end": {"metals_about_the_emptied_site": "InGa2"}, "end_over_the_start_eV": {"r²SCAN": 0.72, "HSE06": 0.81, "DD-PBE0": 0.86, "HISS": 1.09, "HSE06, relaxed": 0.82}, "barrier_eV": {"r²SCAN": 1.34, "HSE06": 1.42, "DD-PBE0": 1.47, "HISS": 1.68, "HSE06, relaxed": 1.42}, "barrier's_range_across_methods": {"eV": 0.34, "percent_of_their_mean": 23}, "zero-point_change_eV": -0.09, "rates": {"100 °C": {"prefactor_THz": 410.0, "log10_of_the_rate_per_second": {"r²SCAN": -3.5, "HSE06": -4.6, "DD-PBE0": -5.3, "HISS": -8.1, "HSE06, relaxed": -4.6}, "range_in_decades": 4.6}, "250 °C": {"prefactor_THz": 290.0, "log10_of_the_rate_per_second": {"r²SCAN": 1.5, "HSE06": 0.8, "DD-PBE0": 0.3, "HISS": -1.8, "HSE06, relaxed": 0.7}, "range_in_decades": 3.3}, "400 °C": {"prefactor_THz": 260.0, "log10_of_the_rate_per_second": {"r²SCAN": 4.4, "HSE06": 3.8, "DD-PBE0": 3.4, "HISS": 1.8, "HSE06, relaxed": 3.7}, "range_in_decades": 2.6}}}]}, {"charge": "0", "start": {"vacant_O_site_in_the_perfect_film": {"its_metals_(and_how_many_O_each_has)": "Ga at 1.85 Å (4 O), Ga at 1.89 Å (5 O), In at 2.06 Å (5 O)", "Bader_charge_e": -1.3, "electron's_potential_energy_over_the_mean_at_O_eV": -0.25}, "trapped_electrons": {"of_the_highest_filled_level": "In with 3 O has 26% (and gains 0.78 e), Ga with 4 O has 14% (and gains 0.39 e)", "closest_of_those_metals": "In–Ga at 2.75 Å, against 3.58 in the perfect film"}}, "search": "15 relaxations at neighbouring places, 14 NEBs and 20 saddles", "ionising": "It can give electrons to the conduction band. In r²SCAN the lowest such way found has its top 0.61 eV over the start. That is only an upper bound, and has no rate, since the band lies well over its true edge at this k-point.", "hops": "None with a converged saddle and its electrons trapped all the way was found within about 3.5 eV, which doesn't show that there is none.", "notes": ["Its first way out only rearranged the O about it, while its electrons stayed on the same two metals. The search went on past such minima, and counted them as its own site."]}], "note_on_the_runs": "A run of rough relaxations has up to four, with the time of all and the steps of the longest.", "run_times": ["rough r²SCAN relaxations of a search, in our DFT code, 8 runs (170 atoms): 247 to 749 s each on 8 vCPUs (AMD EPYC).", "rough r²SCAN bands, with their saddles and descents, in our DFT code, 50 runs (170 atoms): 135 to 1,992 s each on 8 vCPUs (AMD EPYC, Intel Xeon).", "r²SCAN saddle search and single point, in our DFT code, 4 runs (170 atoms): 245 to 313 s each on 8 vCPUs (AMD EPYC).", "single points in HSE06, DD-PBE0, HISS, with the search for lower states, in our DFT code, 6 runs (170 atoms): 36 to 61 s each on one H200.", "HSE06 saddle search and single point, in our DFT code, 3 runs (170 atoms): 30 to 35 s each on one H200.", "r²SCAN relaxation and single point, in our DFT code, 3 runs (170 atoms): 264 to 282 s each on 8 vCPUs (AMD EPYC).", "HSE06 relaxation and single point, in our DFT code, 3 runs (170 atoms): 22 to 32 s each on one H200.", "the whole cell's rough r²SCAN force constants, by finite differences, in our DFT code, 4 runs (170 atoms): 166 to 181 s each on one H200.", "the whole cell's rough r²SCAN force constants, by finite differences, in our DFT code, 3 runs (170 atoms): 181 to 205 s each on one H100.", "single points in r²SCAN, HSE06, DD-PBE0, HISS, with the search for lower states, in our DFT code, 4 runs (170 atoms): 40 to 50 s each on one H100."]}